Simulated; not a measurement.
{"property": "nucleation of a metal on a surface: a small cluster, flat against heaped", "metal": "Mo", "atoms": 3, "substrate": "bare RuAl(110)", "series": ["Mo clusters on bare RuAl(110), by the number of atoms", "Clusters of 3 atoms on bare RuAl(110), by the metal", "Clusters of 3 Mo atoms, by the substrate"], "slab": "The slab was cut from the bulk crystal, with 4 atomic layers. The lowest 2 are held at the bulk's places. Its cell has 64 atoms. In r²SCAN+rVV10 this slab is slightly lower with weak magnetic moments, which may be an artefact of the functional.", "method": "Plane-wave PAW DFT, with a dipole correction, a 3×3 k-mesh and 0.15 eV of Gaussian smearing, from which the energies are extrapolated to none. PBEsol (cutoff 420 eV) chose the structures. r²SCAN+rVV10 (450 eV) and RPBE (420 eV) relaxed those again wherever they give a value, with no wider search. All are on r²SCAN+rVV10's lattice. In the DFT code each final energy had a search for lower electronic states with collinear spins, which doesn't try every magnetic order. There is no spin–orbit, zero-point or thermal term, and no vibrations were calculated. The free atom is in each method's lowest state, which needn't be the real atom's.", "search": "The learned potentials PET-MAD-S v1.6.0 and PET-OMat-S v1.0.0 (with D3) and a third one relaxed 370 random, grown and altered starts, and any that split or came within 4.3 Å of its periodic image was dropped. PBEsol at 420 eV on a 2×2 k-mesh shifted off Γ began to relax 10 of their low structures, and went on with 5, of which 3 had the full settings. A potential also chose some of the relaxations' steps, but every structure here ends on DFT's own forces (at most 0.06 eV/Å, or 0.08 in the other relaxed methods).", "definitions": "A cluster is heaped if an atom sits on top of others, or stands over 1.2 Å above one and clearly further from the slab, so an upright one counts. Any other is called flat, and can be tilted, puckered or even three-dimensional. Either may be a saddle. One under which a bond of the slab has parted counts apart, as reacted. Reactions, alloying and defects weren't searched for. But for their difference, the energies are of the lower of flat and heaped, and a positive binding is a gain.", "known_errors": "This method missed our own marks against measurements. In r²SCAN+rVV10, dimers' binding on metals had a median error of 47% (0.09 eV; always guessing the measured median gives 34%), too strong in 6 of 14, with the right sign in 10 of 11 changes over 0.1 eV. Lone atoms' binding, nearly all on metals, had a median error of 26% (0.53 eV; always guessing the measured median gives 15%), too strong in 21 of 26, with the right sign in 48 of 62 changes over 0.1 eV. Whether the flat cluster of six is the lower gave the observed wetting in 50 of 59 pairs, and wrongly said 'wets' in 9 and 'does not wet' in 0, while guessing that metals alone are wetted gets 50. No nitride, silica or passivated face was among these. A search of twice the effort from another seed, on 25 random pairs of this sort, ended over 0.1 eV lower for 8 of 129 structures and as much higher for 1 (by at most 1.2 eV, or 11% of that one's binding against free atoms). It found 6 forms that the first hadn't, and missed 3. With a denser mesh (and a metal one layer thicker) or a wider sheet, the binding per atom of 12 clusters of four against free atoms moved by at most 0.09 eV (2%). Heaped less flat moved by at most 0.11 eV (10% of its mean size), but for one case whose new search missed the lowest heap, by 2.0 eV.", "doubts": ["Some of these results are doubtful; see the notes after them."], "energies_eV": {"heaped less flat, for the whole cluster (positive if flat is lower)": {"PBEsol": 2.3, "r²SCAN+rVV10": 2.48, "RPBE": 2.09}, "binding per atom, against lone adatoms": {"PBEsol": 0.19, "r²SCAN+rVV10": 0.22, "RPBE": 0.28}, "binding of the last atom, against a lone adatom": {"PBEsol": 0.62, "r²SCAN+rVV10": 0.54, "RPBE": 0.72}, "energy per atom over the bulk metal": {"PBEsol": 1.24, "r²SCAN+rVV10": 1.24, "RPBE": 1.13}, "binding per atom, against free atoms": {"PBEsol": 5.88, "r²SCAN+rVV10": 4.74, "RPBE": 4.53}}, "agreement_on_the_sign": {"heaped less flat, for the whole cluster (positive if flat is lower)": "all 3 methods agree", "binding per atom, against lone adatoms": "all 3 methods agree"}, "structures_in_PBEsol": {"surface_cell_ang": [[11.91, 0.0], [-5.95, 8.42]], "flat": {"shape": "planar", "raised_atoms": 0, "distances_between_neighbours_ang": [2.32, 2.32], "each_atom's_nearest_in_the_slab_ang": ["Al 2.63, Al 2.67, Ru 2.88, Ru 2.88", "Ru 2.38, Ru 2.38, Al 2.70", "Ru 2.38, Ru 2.39, Al 2.69"], "heights_over_the_clean_slab's_highest_atom_but_H_ang": [2.04, 1.88, 1.88], "largest_move_of_a_slab_atom_but_H_ang": 0.16, "bader_charge_e": 0.02, "atoms'_Hirshfeld_moments_muB": [0.0, 0.0, 0.0], "moment_of_the_cell_muB": 0.0, "work_function_eV": 3.84, "binding_within_the_cluster_lifted_off_and_frozen_eV": 6.19, "binding_of_that_frozen_cluster_to_the_slab_eV": 11.45, "distance_to_its_periodic_image_ang": 7.7, "atoms_from_its_middle_ang": ["Mo 0.97 0.00 0.10", "Mo -0.49 1.80 -0.05", "Mo -0.49 -1.80 -0.05"], "nearest_slab_atoms_ang": ["Ru -1.94 2.12 -1.91", "Ru -1.94 -2.12 -1.91", "Ru 1.07 2.13 -1.83", "Ru 1.07 -2.13 -1.83", "Al -0.52 0.00 -2.06", "Al 2.61 0.00 -2.01", "Al -0.41 4.27 -1.88", "Al -0.41 -4.27 -1.89"]}, "heaped": {"shape": "planar", "raised_atoms": 1, "distances_between_neighbours_ang": [2.2, 2.2, 2.81], "each_atom's_nearest_in_the_slab_ang": ["Ru 2.40, Ru 2.48", "Ru 2.40, Ru 2.48", "Ru 3.63"], "heights_over_the_clean_slab's_highest_atom_but_H_ang": [1.88, 1.88, 3.57], "largest_move_of_a_slab_atom_but_H_ang": 0.09, "bader_charge_e": 0.23, "atoms'_Hirshfeld_moments_muB": [0.0, 0.0, 0.0], "moment_of_the_cell_muB": 0.0, "work_function_eV": 4.01, "binding_within_the_cluster_lifted_off_and_frozen_eV": 6.92, "binding_of_that_frozen_cluster_to_the_slab_eV": 8.41, "distance_to_its_periodic_image_ang": 9.0, "atoms_from_its_middle_ang": ["Mo 1.41 0.00 -0.56", "Mo -1.41 0.00 -0.56", "Mo 0.00 0.00 1.13"], "nearest_slab_atoms_ang": ["Ru 0.00 0.00 -2.51", "Ru -2.99 0.00 -2.47", "Ru 2.99 0.00 -2.47", "Al 1.50 -2.18 -2.40", "Al -1.50 -2.18 -2.40", "Al -1.51 2.18 -2.40", "Al 1.50 2.18 -2.40"]}}, "lone_adatom": {"binding_against_the_free_atom_eV": {"PBEsol": 5.69, "r²SCAN+rVV10": 4.52, "RPBE": 4.25}, "in_PBEsol": {"each_atom's_nearest_in_the_slab_ang": ["Ru 2.26, Ru 2.26"], "heights_over_the_clean_slab's_highest_atom_but_H_ang": [1.61], "largest_move_of_a_slab_atom_but_H_ang": 0.13, "bader_charge_e": -0.16, "atoms'_Hirshfeld_moments_muB": [0.0], "moment_of_the_cell_muB": 0.0, "work_function_eV": 4.24}}, "free_atom's_unpaired_electrons": {"PBEsol": 6.0, "r²SCAN+rVV10": 6.0, "RPBE": 6.0}, "bulk_metal_cohesive_energy_eV": {"PBEsol": 7.12, "r²SCAN+rVV10": 5.99, "RPBE": 5.65}, "clean_slab_in_PBEsol": {"work_function_eV": 4.78}, "other_runs": "Those of the lone adatom, the clean slab and the other references are in this pair's record of two atoms, and each smaller cluster's in its own.", "notes_on_the_results": {"doubts": ["The program questioned the state or energy of the lone adatom in r²SCAN+rVV10 (unconfirmed_state), the flat cluster of 2 in r²SCAN+rVV10 (unconfirmed_state), the heaped cluster in r²SCAN+rVV10 (unconfirmed_state) and the clean slab in r²SCAN+rVV10 (lower_energy_magnetic_state).", "The clean slab is magnetic in r²SCAN+rVV10, which may be an artefact, and the energies there include whatever of that magnetism the metal quenches."]}, "run_times": ["relaxations with a learned potential, and not DFT, 3 runs (67 atoms): 1 to 16 s each on one shared H100.", "search for a cluster's structures on the learned potential PET-MAD-S v1.6.0 (67 atoms): 232 s on 8 vCPUs (Intel Xeon).", "search for a cluster's structures on the learned potential PET-OMat-S v1.0.0 (67 atoms): 192 s on 8 vCPUs (Intel Xeon).", "PBEsol points of a first look at a cluster, in the DFT code, 5 runs (67 atoms): 87 to 194 s each on 8 vCPUs (AMD EPYC, Intel Xeon).", "PBEsol points of a first look at a cluster (first steps chosen on PET-MAD-S v1.6.0, corrected to them), in the DFT code, 3 runs (67 atoms): 86 to 173 s each on 8 vCPUs (AMD EPYC, Intel Xeon).", "PBEsol points of a first look at a cluster (first steps chosen on PET-OMat-S v1.0.0, corrected to them), in the DFT code, 2 runs (67 atoms): 99 to 169 s each on 8 vCPUs (AMD EPYC, Intel Xeon).", "PBEsol points that relax a cluster (first steps chosen on PET-OMat-S v1.0.0, corrected to them), in the DFT code (67 atoms): 59 s on 8 vCPUs (AMD EPYC).", "PBEsol points that relax a cluster, with the search for lower states (first steps chosen on PET-MAD-S v1.6.0, corrected to them), in the DFT code, 2 runs (67 atoms): 153 to 393 s each on 16 vCPUs (AMD EPYC, Intel Xeon).", "PBEsol points that relax a cluster, with the search for lower states, in the DFT code (67 atoms): 265 s on 16 vCPUs (AMD EPYC).", "r²SCAN+rVV10 points that relax a cluster, with the search for lower states, in the DFT code (67 atoms): 1,227 s on 16 vCPUs (AMD EPYC).", "RPBE points that relax a cluster, with the search for lower states, in the DFT code (67 atoms): 195 s on 16 vCPUs (AMD EPYC).", "PBEsol single points of a cluster lifted off its slab, with the search for lower states, in the DFT code, 2 runs (3 atoms): 29 to 33 s each on 8 vCPUs (AMD EPYC).", "r²SCAN+rVV10 points that relax a cluster, with the search for lower states (first steps chosen on PET-MAD-S v1.6.0, corrected to them), in the DFT code (67 atoms): 748 s on 16 vCPUs (AMD EPYC).", "RPBE points that relax a cluster, with the search for lower states (first steps chosen on PET-MAD-S v1.6.0, corrected to them), in the DFT code (67 atoms): 247 s on 16 vCPUs (AMD EPYC)."]}